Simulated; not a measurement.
{"formula": "Ra2SrTeO6", "space_group": "Fm-3m", "property": "orbital make-up of the electronic states", "method": {"name": "r²SCAN, with Löwdin's projections of the states", "program": "our DFT code", "known_error": "In our tests on 61 crystals, our DFT code and VASP agreed within 0.05 eV on a centre and 1 point on a share nine times in ten, but another choice of orbitals often changes a share by 10 to 60% of itself, and typically moves a centre by 0.1 eV, or by 0.3 for an early metal's d and 0.7 for a metal's p."}, "notes": ["Our DFT code projects the states on free atoms' orbitals, made orthogonal by Löwdin's method, and our own script averages over energy, so counts and shares are approximate.", "A shell's centre is the mean energy of the middle 80% of its filled states, over all its element's atoms, and its marks are the means around their 10% and 90% points. Its count includes its share of the bonds, so a formally empty shell has one too.", "What a shell has below the lowest energy that is counted, as in the 2s bands of N, O and F, is left out, so its count can be short.", "Energies are from the valence-band top, and states are counted down to −12 eV, or −17 for Te 5s. A shell may have gaps between its marks, so its centre is a mean and needn't be a level. Weight in a distant band can pull a mark far out, and the centre too.", "The shares of the highest filled and the lowest empty state are means over any states that are degenerate with them. Those within 0.3 eV can differ, since a flatter band nearby can outweigh that state.", "The empty d shells of Ra and Sr are projected on for the shares, and not for the counts.", "The d shells of Ra and Sr are wide enough to take in part of the neighbours' states, so their weight in the filled states can be too high.", "These states are calculated without spin–orbit coupling, which would split Te 5p.", "The remaining notes are on the crystal's structure and ground state.", "Nearly all the compounds of Ra from which the hull is built are copies of like elements' compounds, so a missing competing phase is likelier than usual.", "The gap in r²SCAN is typically 20 to 30% too narrow, by our tests."], "caution": "Some of these results are doubtful; see the notes after them.", "values": {"filled_shells": {"Te 5s": {"electrons_per_atom": 0.7, "centre_eV": -8.47, "lower_mark_eV": -10.0, "upper_mark_eV": -8.2}, "Te 5p": {"electrons_per_atom": 1.2, "centre_eV": -4.51, "lower_mark_eV": -4.8, "upper_mark_eV": -4.3}, "O 2p": {"electrons_per_atom": 5.2, "centre_eV": -1.63, "lower_mark_eV": -4.7, "upper_mark_eV": -0.3}}, "shares_within_0.3_eV_of_the_valence_band_top_percent": {"O 2p": 96, "Ra 6d": 2, "the rest": 2}, "shares_within_0.3_eV_of_the_conduction_band_bottom_percent": {"O 2p": 28, "Te 5s": 19, "the rest": 53}, "shares_of_the_highest_filled_state_percent": {"O 2p": 99, "the rest": 1}, "shares_of_the_lowest_empty_state_percent": {"O 2p": 24, "Te 5s": 17, "the rest": 58}}, "structure": {"cell": {"a": 8.694}, "sites": [["Ra", "8c", 0.25, 0.25, 0.25], ["Sr", "4a", 0, 0, 0], ["Te", "4b", 0.5, 0.5, 0.5], ["O", "24e", 0.2772, 0, 0]], "relaxed_in": "r²SCAN", "starting_structure": "a guess, made by putting other elements into another crystal's structure, with its cell estimated from like compounds, by learned potentials and a fit to DFT's volumes"}, "ground_state": {"method": "r²SCAN", "program": "our DFT code", "energy_above_hull_meV_per_atom": 0, "magnetic_order": "none"}, "notes_on_the_results": {"notes": ["The rest of the states lies in shells that aren't named, such as most elements' outer s, or in no orbital, as between the atoms. At the conduction-band bottom it is so large that the named shells are a poor description. Most metals' empty p shells aren't projected on, so their neighbours' counts and shares take in part of that weight.", "The remaining notes are on the crystal's structure and ground state.", "The crystal's relaxation began in space group R-3 with 10 atoms in the primitive cell, and ended within 0.03 Å of the higher symmetry of space group Fm-3m."]}, "run_times": {"this_property": ["Our DFT code, r²SCAN single point with density of states, 2 runs (10 atoms, 5×5×5 k-mesh, 11×11×11 k-mesh for the density of states): 7 s each on 16 vCPUs (Intel Xeon).", "Of these, the runs added for the analysis of the shells (methods run: r²SCAN) used 1.9 vCPU-minutes.", "Of these, the runs added for the analysis of the band edges (methods run: r²SCAN) used 1.9 vCPU-minutes.", "A calculation may also rest on runs that weren't added for it."]}}